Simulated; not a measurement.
{"series": "The ideal strength of diamond-cubic Si in shear on (1 1 1) along [1 1 -2], by its share of B on Si sites", "what_changes": "the guest's share, in an ordered cell", "about": "These values are gathered from the members' own records, and the series may have further members that aren't given here. A pair of members is compared in the methods that have both. The methods disagree on it if two put it in opposite orders, each by more than any stated margin, and it's otherwise too close to tell if one is within that margin. Signs are counted likewise. A percentage is null where the mean size is within the margin. Agreement between methods doesn't show that they're right.", "quantities": [{"quantity": "the peak stress, in GPa", "methods_and_checks": ["The ideal strength is the first peak of the true stress against the engineering strain, along a path that keeps the cell's periodicity and the symmetry that the load leaves. It is an upper bound for a crystal with no defects, and real ones usually fail far below it. But where a guest's first peak comes at under 65% of the strain of the pure host's, its path is followed on, and a clearly higher peak is given in its place, unless the cell keeps a strain of over 5% along the load, or a change in energy of over 0.2 eV, once it's unloaded from there. Each functional followed its own path in VASP 6.6.1 (a patched build), but any value of HSE06's is an estimate from a single point. Earlier instabilities were tested only in the pure host. Values of this sort haven't been checked against measurements."], "members": [{"member": "1 of 32 Si sites", "note": "HSE06's estimate is rough, since on its coarser k-mesh the same estimate of r²SCAN's own stress is 17% off. ", "r2SCAN": 9.47, "PBEsol": 6.82, "RPBE": 7.95, "HSE06": 10.0}, {"member": "1 of 16 Si sites", "r2SCAN": 9.64, "PBEsol": 6.91, "RPBE": 7.98, "HSE06": 9.07}, {"member": "1 of 8 Si sites", "note": "HSE06's estimate is rough, since on its coarser k-mesh the same estimate of r²SCAN's own stress is 7% off. ", "r2SCAN": 10.1, "PBEsol": 7.22, "RPBE": 8.26, "HSE06": 9.26}], "agreement": {"margin": 0.2, "all methods": {"on_each_member's_sign": {"agree": 3, "disagree": 0}, "on_each_pair's_order": {"agree": 0, "disagree": 1, "too_close_to_tell": 2}}, "PBEsol against r2SCAN": {"on_each_member's_sign": {"agree": 3, "disagree": 0}, "on_each_pair's_order": {"agree": 2, "disagree": 0, "too_close_to_tell": 1}, "mean_difference": -2.75, "mean_absolute_difference_as_percent_of_the_mean_size": 28.3, "mean_absolute_difference_in_changes_between_members_as_percent_of_their_mean_size": 36.5}, "RPBE against r2SCAN": {"on_each_member's_sign": {"agree": 3, "disagree": 0}, "on_each_pair's_order": {"agree": 2, "disagree": 0, "too_close_to_tell": 1}, "mean_difference": -1.67, "mean_absolute_difference_as_percent_of_the_mean_size": 17.2, "mean_absolute_difference_in_changes_between_members_as_percent_of_their_mean_size": 50.8}, "HSE06 against r2SCAN": {"on_each_member's_sign": {"agree": 3, "disagree": 0}, "on_each_pair's_order": {"agree": 0, "disagree": 1, "too_close_to_tell": 2}, "mean_difference": -0.293, "mean_absolute_difference_as_percent_of_the_mean_size": 6.6, "mean_absolute_difference_in_changes_between_members_as_percent_of_their_mean_size": 217.5}}}, {"quantity": "the peak stress's change from the pure host's, in per cent", "methods_and_checks": ["The ideal strength is the first peak of the true stress against the engineering strain, along a path that keeps the cell's periodicity and the symmetry that the load leaves. It is an upper bound for a crystal with no defects, and real ones usually fail far below it. But where a guest's first peak comes at under 65% of the strain of the pure host's, its path is followed on, and a clearly higher peak is given in its place, unless the cell keeps a strain of over 5% along the load, or a change in energy of over 0.2 eV, once it's unloaded from there. Each functional followed its own path in VASP 6.6.1 (a patched build), but any value of HSE06's is an estimate from a single point. Earlier instabilities were tested only in the pure host. Values of this sort haven't been checked against measurements."], "members": [{"member": "1 of 32 Si sites", "note": "HSE06's estimate is rough, since on its coarser k-mesh the same estimate of r²SCAN's own stress is 17% off. ", "r2SCAN": 0.1, "PBEsol": 1.8, "RPBE": 1.8}, {"member": "1 of 16 Si sites", "PBEsol": 3.2, "RPBE": 2.3}, {"member": "1 of 8 Si sites", "note": "HSE06's estimate is rough, since on its coarser k-mesh the same estimate of r²SCAN's own stress is 7% off. ", "PBEsol": 7.8, "RPBE": 5.8}]}]}